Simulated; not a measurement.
{"material": "amorphous La₆₁Si₃₉ oxynitride with 27% N", "family": "silicate, aluminate and oxynitride glasses", "design": {"Al": 0, "Mg": 0, "Sr": 0, "La": 61, "Y": 0, "Sc": 0, "Ta": 0, "Ti": 0, "nitrogen": 27}, "nominal_atomic_percent": {"La": 24.46, "Si": 15.64, "O": 43.72, "N": 16.17}, "method": "One small cell of this glass, which a learned potential quenched from the melt. r²SCAN in the DFT code relaxed the atoms without spin, in a cell whose volume the potential had set, and HSE06 was run on the result. A gap lies between a cell's highest filled and lowest empty levels at Γ, so tail and defect states count. The formation energy is from the elements' crystals and O₂ and N₂ molecules, with no correction. The quench is many orders of magnitude faster than any real melt's, and the glass has no hydrogen or pores, so a deposited film may be denser or lighter. This composition may crystallise, unmix or lose nitrogen when it is really melted.", "check_against_measurements": "None of these values has been checked against measurements.", "atoms_in_the_cell": {"La": 21, "N": 13, "O": 36, "Si": 12}, "shows_crystalline_order": false, "formation_energy_ev_per_atom": -2.886, "r2scan_gap_ev": 3.095, "hse06_gap_ev": 3.944, "relaxation": {"converged": true, "steps": 9, "energy_change_ev": -0.166, "largest_force_left_ev_per_angstrom": 0.025}, "structure_from_the_learned_potential": {"cubic_cell_side_angstrom": 10.783, "positions_angstrom": {"La": [[0.806, 6.633, 5.043], [8.649, 9.891, 7.101], [5.786, 0.789, 8.989], [9.977, 7.555, 1.188], [1.966, 10.29, 7.127], [2.039, 5.229, 8.774], [2.581, 9.014, 10.616], [6.218, 8.237, 2.157], [5.457, 5.884, 5.136], [7.303, 2.301, 5.053], [0.014, 2.948, 6.589], [6.033, 7.189, 9.254], [2.55, 9.543, 3.277], [9.168, 0.654, 2.081], [3.515, 5.875, 1.461], [5.13, 1.223, 2.258], [3.573, 2.632, 6.267], [5.384, 10.085, 5.572], [9.124, 3.199, 9.805], [10.679, 4.105, 2.326], [2.022, 2.052, 0.379]], "N": [[7.574, 7.408, 4.358], [7.686, 7.831, 0.231], [7.341, 2.188, 2.545], [7.437, 4.675, 3.737], [7.297, 5.539, 7.884], [6.61, 3.192, 9.345], [1.552, 1.111, 5.488], [9.468, 10.045, 10.717], [9.908, 6.165, 3.253], [2.996, 8.636, 5.662], [1.955, 2.664, 3.065], [10.739, 9.434, 8.265], [1.445, 4.284, 5.417]], "O": [[1.924, 5.392, 3.103], [4.927, 9.874, 3.254], [5.175, 1.471, 4.691], [4.745, 6.775, 3.156], [5.758, 3.636, 6.627], [8.534, 4.31, 1.14], [8.981, 9.091, 2.705], [3.975, 4.104, 4.304], [3.206, 0.06, 1.222], [4.553, 5.009, 9.973], [9.789, 1.086, 8.62], [10.042, 4.819, 8.237], [9.892, 8.671, 5.283], [7.181, 9.546, 9.03], [4.06, 0.556, 7.489], [5.92, 4.152, 1.251], [10.185, 2.226, 4.087], [3.322, 8.31, 8.441], [6.857, 0.622, 6.985], [1.645, 4.452, 0.279], [9.203, 5.643, 5.808], [0.924, 6.968, 7.377], [10.396, 2.217, 0.703], [0.544, 7.31, 9.913], [3.599, 6.106, 6.901], [1.775, 8.018, 1.757], [1.251, 0.201, 9.871], [8.245, 3.116, 7.194], [0.703, 0.247, 2.954], [6.86, 10.486, 0.699], [4.506, 2.358, 10.736], [5.39, 7.959, 6.874], [4.538, 7.756, 0.369], [7.784, 10.142, 4.758], [1.885, 3.083, 8.111], [9.224, 7.315, 8.011]], "Si": [[8.513, 5.959, 4.186], [10.78, 7.762, 8.44], [2.368, 4.077, 4.005], [5.422, 3.712, 10.475], [8.614, 8.774, 4.273], [7.844, 9.473, 10.57], [6.893, 3.895, 7.782], [8.916, 5.768, 7.458], [0.952, 1.541, 3.951], [7.338, 3.86, 2.193], [10.475, 10.631, 9.478], [3.723, 7.739, 6.939]]}}, "structure_relaxed_by_dft": {"cubic_cell_side_angstrom": 10.783, "positions_angstrom": {"La": [[0.839, 6.682, 5.036], [8.604, 9.841, 7.121], [5.732, 0.756, 8.963], [9.947, 7.542, 1.175], [1.939, 10.27, 7.118], [2.017, 5.217, 8.783], [2.558, 8.968, 10.617], [6.23, 8.21, 2.188], [5.492, 5.882, 5.167], [7.313, 2.319, 5.013], [10.78, 2.969, 6.582], [5.989, 7.154, 9.286], [2.529, 9.563, 3.285], [9.207, 0.617, 2.097], [3.594, 5.777, 1.498], [5.221, 1.157, 2.187], [3.554, 2.645, 6.236], [5.367, 10.096, 5.546], [9.117, 3.193, 9.827], [10.681, 4.142, 2.323], [1.991, 1.998, 0.467]], "N": [[7.575, 7.416, 4.403], [7.643, 7.815, 0.235], [7.39, 2.217, 2.478], [7.483, 4.68, 3.715], [7.31, 5.49, 7.931], [6.58, 3.136, 9.329], [1.565, 1.12, 5.476], [9.421, 10.039, 10.733], [9.927, 6.21, 3.283], [3.0, 8.648, 5.674], [1.958, 2.727, 3.068], [10.705, 9.43, 8.276], [1.459, 4.299, 5.425]], "O": [[1.934, 5.452, 3.109], [4.907, 9.864, 3.25], [5.222, 1.492, 4.607], [4.767, 6.751, 3.189], [5.769, 3.633, 6.615], [8.542, 4.396, 1.092], [8.946, 9.061, 2.702], [3.975, 4.173, 4.288], [3.219, 10.769, 1.188], [4.555, 4.987, 9.946], [9.769, 1.077, 8.637], [10.069, 4.831, 8.236], [9.941, 8.697, 5.26], [7.133, 9.558, 9.059], [4.043, 0.569, 7.423], [5.94, 4.202, 1.22], [10.21, 2.252, 4.093], [3.39, 8.352, 8.445], [6.855, 0.598, 6.994], [1.649, 4.45, 0.308], [9.195, 5.611, 5.819], [0.949, 7.011, 7.378], [10.369, 2.227, 0.721], [0.493, 7.285, 9.901], [3.625, 6.116, 6.94], [1.671, 8.091, 1.77], [1.206, 0.181, 9.933], [8.257, 3.087, 7.189], [0.746, 0.324, 2.904], [6.822, 10.452, 0.73], [4.493, 2.374, 0.009], [5.411, 7.968, 6.837], [4.517, 7.656, 0.389], [7.821, 10.151, 4.758], [1.894, 3.086, 8.097], [9.212, 7.313, 7.973]], "Si": [[8.528, 5.979, 4.203], [10.761, 7.758, 8.426], [2.37, 4.137, 4.004], [5.414, 3.7, 10.463], [8.637, 8.768, 4.283], [7.806, 9.452, 10.588], [6.91, 3.851, 7.773], [8.91, 5.755, 7.467], [0.977, 1.581, 3.945], [7.366, 3.892, 2.158], [10.444, 10.619, 9.5], [3.746, 7.749, 6.943]]}}, "run_times": ["a learned potential's quench at 7 K/ps in LAMMPS, 4 melts to a run, 4 runs (399 atoms): 2,393 to 2,686 s each on 4 vCPUs (Intel Xeon).", "a learned potential's quench of 6 small cells in LAMMPS (80 atoms): 328 s on 4 vCPUs (AMD EPYC).", "r²SCAN relaxation, 6 runs (80 to 82 atoms): 34 to 101 s each on 16 vCPUs (AMD EPYC).", "r²SCAN single point, 6 runs (80 to 82 atoms): 8 to 14 s each on 16 vCPUs (AMD EPYC, Intel Xeon).", "HSE06 single point, 6 runs (80 to 82 atoms): 15 to 30 s each on 16 vCPUs (AMD EPYC, Intel Xeon)."]}